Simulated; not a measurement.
{"property": "how strain changes a point defect's energies", "host": "silicon", "formula": "Si", "defect": "B on a site of Si paired with an interstitial Co", "symbol": "B_Si–Co_i", "method": "Plane-wave PAW DFT, in a supercell of 256 sites with one k-point away from Γ, Gaussian smearing of 0.01 eV and no symmetry, at 0 K and without vibrations, dispersion or spin–orbit coupling. Each charge starts from its own lowest site, structure and spin, which a search of many sites, rebonded shapes and random moves had found in r²SCAN and HSE06, without strain and with an older build. HSE06 relaxed the atoms to 0.005 eV/Å without strain, and to 0.01 at each strain of the series. DD-r²SCAN and r²SCAN each moved the atoms again, without strain. Each method has its own lattice and elastic constants, and its cutoff's middle is 390 eV in HSE06, 570 eV in DD-r²SCAN and 570 eV in r²SCAN. DD-r²SCAN is a dielectric-dependent global hybrid on r²SCAN, whose 8.5% of exact exchange is the inverse of r²SCAN's optical permittivity. G₀W₀ gives only the slope of the host's gap, on r²SCAN's orbitals and lattice and among 6×6×6 k-points, and warned that its gap or screening isn't converged. Each relaxed cell was searched for lower electronic states, with an open shell's net spin held. A strained one starts from the unstrained structure and magnetic order, so another form may come lower under strain. Dipoles come from the stress less the perfect supercell's, averaged over the defect's own symmetry.", "known_error": "Against measurements, and as a share of their mean size, HSE06 missed the volumes of 12 dopants in Si, Ge, GaAs and diamond by 20% on average, the pressure shifts of 16 levels in Si, Ge, GaAs and InP by 19%, and the traceless dipoles of 6 defects in Si and diamond by 26%, with every clear sign right. Most of those levels' shifts are largely the band's own. No other host was checked, and so no oxide or nitride.", "definitions": "Strain and stress are positive in tension. The conventional cell's a lies along x and its b in the plane of x and y, and tensors are listed as xx, yy, zz, yz, xz and xy. The elastic dipole is minus the formation energy's slope in the strain, with the atoms' chemical potentials fixed. The relaxation volume is that energy's slope in the pressure, where 1 Å³ is 6.24 meV/GPa. It's the crystal's change of volume at a fixed number of sites. An atom's listed neighbours are only its nearest, and may leave out bonds that are over about a tenth longer. Under biaxial strain the crystal is a film on the named plane with a free face, and under uniaxial stress a bar along the named direction with free sides, both by linear elasticity. Slopes are for the printed orientation under each equivalent plane or direction. The series takes at each sign the one that lowers the energy most, as if the defect could turn.", "notes": [], "host_crystal": {"space_group": "Fd-3m", "a_b_c_Å": {"HSE06": [5.439, 5.439, 5.439], "DD-r²SCAN": [5.438, 5.438, 5.438], "r²SCAN": [5.444, 5.444, 5.444]}, "volume_per_atom_Å3": {"HSE06": 20.11, "DD-r²SCAN": 20.1, "r²SCAN": 20.17}, "bulk_modulus_GPa": {"HSE06": 98, "DD-r²SCAN": 99, "r²SCAN": 97}, "elastic_constants_in_HSE06_GPa": {"C11": 169, "C12": 63, "C44": 81}, "band_gap_eV": {"HSE06": 1.14, "DD-r²SCAN": 1.13, "r²SCAN": 0.77}, "gap_under_pressure_meV_per_GPa": {"HSE06": -17.8, "DD-r²SCAN": -17.0, "r²SCAN": -17.7, "G₀W₀": -15.4}}, "states": [{"charge": 0, "net_spin_μB": 2, "structure_in_HSE06": {"point_group_within_0.04_Å": "3m", "in_words": "One Co lies between the sites, with 1 B at 2.19 Å and 6 Si at 2.43 to 2.57 Å. One B has 4 Si at 2.09 to 2.14 Å and 1 Co at 2.19 Å, and lies on a site of Si, which in the perfect crystal has 4 neighbours at a mean 2.35 Å. The host's other largest moves are Si by 0.30 Å. The largest moments, in μB, are 1.75 on Co.", "nearest_atoms_Å": ["Co 0.63 0.63 -0.63", "B -0.63 -0.63 0.63", "Si -1.84 -1.84 1.84", "Si -1.94 0.57 -0.57", "Si 0.57 0.57 1.94", "Si 0.57 -1.94 -0.57", "Si -0.73 2.05 -2.05", "Si 2.05 2.05 0.73", "Si 2.05 -0.73 -2.05"]}, "Bader_charges_and_volumes_in_HSE06": "Co +0.30 e and 12.1 Å³; B -1.19 e and 15.0 Å³", "elastic_dipole_eV": {"HSE06": [-7.9, -7.9, -7.9, 1.1, 1.1, -1.1], "DD-r²SCAN": [-8.3, -8.3, -8.3, 1.1, 1.1, -1.1], "r²SCAN": [-8.7, -8.7, -8.7, 1.1, 1.1, -1.1]}, "relaxation_volume_Å3": {"HSE06": -12.9, "DD-r²SCAN": -13.5, "r²SCAN": -14.4}, "slopes_of_the_formation_energy": {"meV_per_%_of_biaxial_strain": {"(0 0 1), (0 1 0), (1 0 0)": {"HSE06": 99, "DD-r²SCAN": 105, "r²SCAN": 110}}, "meV_per_%_of_strain_under_uniaxial_stress": {"[1 1 0], [1 0 -1], [0 1 -1]": {"HSE06": 58, "DD-r²SCAN": 61, "r²SCAN": 63}, "[1 -1 0], [0 1 1], [1 0 1]": {"HSE06": 35, "DD-r²SCAN": 38, "r²SCAN": 40}}}}], "agreement_of_the_methods": "Each of the defect's volumes and slopes has 3 methods. Of the 4 that aren't close to zero, they agree on every sign, and their range is a median 10% of the largest size.", "series_in_HSE06": {"hydrostatic_pressure": {"volume_change_%": [-1.5, 0.0, 1.5], "pressure_GPa": [1.52, 0.0, -1.42], "band_gap_eV": [1.109, 1.136, 1.162], "charge_0": {"change_in_formation_energy_meV": [-121, 0, 116], "mean_distance_from_Co_to_its_1_nearest_B_Å": [2.187, 2.189, 2.189], "mean_distance_from_B_to_its_4_nearest_Si_Å": [2.116, 2.13, 2.144]}}, "biaxial_strain_on_(0 0 1)_unless_another_is_named": {"strain_%": [-2.0, -1.0, 0.0, 1.0, 2.0], "stress_GPa": [-3.92, -1.9, 0.0, 1.8, 3.49], "volume_change_per_unit_strain": 1.26, "band_gap_eV": [0.89, 1.015, 1.136, 0.965, 0.799], "charge_0": {"change_in_formation_energy_meV": [-203, -100, 0, 98, 194], "mean_distance_from_Co_to_its_1_nearest_B_Å": [2.184, 2.184, 2.189, 2.189, 2.187], "mean_distance_from_B_to_its_4_nearest_Si_Å": [2.107, 2.119, 2.13, 2.142, 2.154]}}, "uniaxial_stress_along_[1 1 0]_unless_another_is_named": {"strain_%": [-1.0, 0.0, 1.0], "stress_GPa": [-1.76, 0.0, 1.7], "volume_change_per_unit_strain": 0.59, "band_gap_eV": [1.027, 1.136, 1.048], "charge_0": {"direction": ["[1 1 0]", null, "[1 -1 0]"], "change_in_formation_energy_meV": [-58, 0, 34], "mean_distance_from_Co_to_its_1_nearest_B_Å": [2.18, 2.189, 2.18], "mean_distance_from_B_to_its_4_nearest_Si_Å": [2.125, 2.13, 2.136]}}}, "run_times": ["HSE06 relaxation and search for lower states of the perfect supercell, in the DFT code (256 atoms): 30 s on one H200.", "HSE06 relaxation and search for lower states, in the DFT code (257 atoms): 63 s on one H200.", "HSE06 relaxations and searches for lower states under strain of the perfect supercell, in the DFT code, 2 runs (256 atoms): 59 to 105 s each on one H100.", "HSE06 relaxations and searches for lower states under strain of the perfect supercell, in the DFT code, 2 runs (256 atoms): 61 to 65 s each on one H200.", "HSE06 relaxations and searches for lower states under strain, in the DFT code (257 atoms): 355 s on one H200.", "DD-r²SCAN relaxation and search for lower states of the perfect supercell, in the DFT code (256 atoms): 62 s on one H200.", "DD-r²SCAN relaxation and search for lower states, in the DFT code (257 atoms): 76 s on one H200.", "r²SCAN relaxation and search for lower states of the perfect supercell, in the DFT code (256 atoms): 229 s on 16 vCPUs (AMD EPYC).", "r²SCAN relaxation and search for lower states, in the DFT code (257 atoms): 343 s on 16 vCPUs (AMD EPYC)."]}